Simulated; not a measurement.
{"formula": "Ca4Ni4Sn3", "space_group": "Cmcm", "property": "orbital make-up of the electronic states", "method": {"name": "r²SCAN, with Löwdin's projections of the states", "program": "our DFT code", "known_error": "In our tests on 61 crystals, our DFT code and VASP agreed within 0.05 eV on a centre and 1 point on a share nine times in ten, but another choice of orbitals often changes a share by 10 to 60% of itself, and typically moves a centre by 0.1 eV, or by 0.3 for an early metal's d and 0.7 for a metal's p."}, "notes": ["Our DFT code projects the states on free atoms' orbitals, made orthogonal by Löwdin's method, and our own script averages over energy, so counts and shares are approximate.", "A shell's centre is the mean energy of the middle 80% of its filled states, over all its element's atoms, and its marks are the means around their 10% and 90% points. Its count includes its share of the bonds, so a formally empty shell has one too.", "Energies are from the Fermi level, and states are counted down to −12 eV, or −17 for Sn 5s and Sn 5p. A shell may have gaps between its marks, so its centre is a mean and needn't be a level. Weight in a distant band can pull a mark far out, and the centre too.", "Densities of states are of both spins, and are converged to about 5%, except beside narrow peaks and in dips. Those at the Fermi level are averaged over about 0.1 eV, so beside a steep edge they take in its tail.", "The rest of the states lies in shells that aren't named, such as most elements' outer s, or in no orbital, as between the atoms. Most metals' empty p shells aren't projected on, so their neighbours' counts and shares take in part of that weight.", "The empty d shell of Ca is projected on for the shares, and not for the counts.", "The d shell of Ca is wide enough to take in part of the neighbours' states, so its weight at the Fermi level can be too high.", "These states are calculated without spin–orbit coupling, which would split Sn 5p."], "structure": {"cell": {"a": 4.421, "b": 10.69, "c": 20.478}, "sites": [["Ca", "4a", 0, 0, 0], ["Ca", "4c", 0, 0.2927, 0.25], ["Ca", "8f", 0, 0.4169, 0.648], ["Ni", "8f", 0, 0.1354, 0.641], ["Ni", "8f", 0, 0.2597, 0.534], ["Sn", "4c", 0, 0.9922, 0.25], ["Sn", "8f", 0, 0.3018, 0.0875]], "relaxed_in": "r²SCAN", "starting_structure": "a guess, made by putting other elements into another crystal's structure, and relaxing or resizing it with learned potentials"}, "values": {"filled_shells": {"Ni 3d": {"electrons_per_atom": 9.0, "centre_eV": -1.6, "lower_mark_eV": -2.7, "upper_mark_eV": -0.8}, "Sn 5s": {"electrons_per_atom": 1.6, "centre_eV": -7.75, "lower_mark_eV": -8.9, "upper_mark_eV": -4.4}, "Sn 5p": {"electrons_per_atom": 3.8, "centre_eV": -2.5, "lower_mark_eV": -4.5, "upper_mark_eV": -0.6}}, "states_at_the_fermi_level_per_eV_per_atom": 0.49, "mean_states_per_eV_per_atom_in_ranges_from_the_fermi_level": {"−1.5 to 0 eV": 1.33, "−0.3 to 0 eV": 0.51, "0 to 0.3 eV": 0.6, "0 to 1.5 eV": 0.52}, "shares_at_the_fermi_level_percent": {"Ni 3d": 45, "Sn 5p": 26, "Ca 3d": 17, "Sn 5s": 1, "the rest": 10}, "states_at_the_fermi_level_per_eV_per_atom_of_its_element": {"Ca 3d": 0.23, "Ni 3d": 0.61, "Sn 5s": 0.022, "Sn 5p": 0.46}}, "ground_state": {"method": "r²SCAN", "program": "our DFT code", "energy_above_hull_meV_per_atom": 22, "magnetic_order": "none"}, "notes_on_the_results": {"notes": ["Within 1.5 eV of the Fermi level the density of states, per eV and atom and averaged over about 0.1 eV, is highest (3.28) at −1.45 eV. It stays above half of that from −2.03 to −1.27 eV, which reaches beyond those 1.5 eV. Within 1.5 eV of the Fermi level it is lowest (0.29) at +0.45 eV."]}, "run_times": {"this_property": ["Our DFT code, r²SCAN single point with density of states, 2 runs (22 atoms, 243 k-points, 1,024-point k-mesh for the density of states): 3.1 to 4.7 min each on 16 vCPUs (Intel Xeon).", "Of these, the runs added for the analysis of the shells (methods run: r²SCAN) used 74 vCPU-minutes.", "Of these, the runs added for the analysis of the Fermi level (methods run: r²SCAN) used 50 vCPU-minutes.", "A calculation may also rest on runs that weren't added for it."]}}